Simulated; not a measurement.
{"formula": "Fr2RuBr6", "space_group": "Fm-3m", "property": "effective masses", "method": {"name": "r²SCAN+rVV10 without spin–orbit coupling or phonons, as the bare bands' conductivity masses, averaged over each edge's carriers at 300 K", "program": "The DFT code and BoltzTraP2 26.3.1"}, "notes": ["The distance to the next band is the least at one k-point, among the states within 0.1 eV of the edge.", "The masses are averaged over magnetic domains.", "A density-of-states mass is that of one band with both spins which would hold as many carriers.", "Spin–orbit coupling on its heavy atoms can change the masses markedly.", "The moments are held in their order, which a real crystal may have lost at 300 K. Another order, even of nearly the same energy, can halve or double a heavy mass.", "Coordinates of k are in the reciprocal axes of the conventional cell.", "The remaining notes are on the crystal's structure and ground state.", "Nearly all the compounds of Fr from which the hull is built are copies of like elements' compounds, so a missing competing phase is likelier than usual.", "Without a U, the gap in r²SCAN+rVV10 of a compound with moments on an open d shell can be several times too narrow.", "r²SCAN+rVV10 can choose the wrong magnetic order, or give one to a crystal that really has none."], "caution": "Some of these results are doubtful; see the notes after them.", "values": {"electron_mass_mₑ": 9.1, "electron_density_of_states_mass_mₑ": 9.4, "effective_density_of_conduction_states_at_300_K_per_cm3": 7.2e+20, "conduction_bottom_at": "near k = (0.48, 0.19, 0.19)", "distance_to_the_next_conduction_band_of_its_spin_eV": 0.0, "distance_to_the_conduction_bottom_of_the_other_spin_eV": 0.82, "hole_mass_mₑ": 9.7, "hole_density_of_states_mass_mₑ": 12, "effective_density_of_valence_states_at_300_K_per_cm3": 9.8e+20, "valence_top_at": "near k = (0.62, 0.52, 0.05)", "distance_to_the_next_valence_band_of_its_spin_eV": 0.56, "distance_to_the_valence_top_of_the_other_spin_eV": 0.52}, "structure": {"cell": {"a": 10.703}, "sites": [["Fr", "8c", 0.25, 0.25, 0.25], ["Ru", "4a", 0, 0, 0], ["Br", "24e", 0.2337, 0, 0]], "relaxed_in": "r²SCAN+rVV10", "starting_structure": "a guess, made by putting other elements into another crystal's structure, with its cell estimated from like compounds, by learned potentials and a fit to DFT's volumes"}, "ground_state": {"method": "r²SCAN+rVV10", "program": "dft", "energy_above_hull_meV_per_atom": 0, "magnetic_order": "ferromagnetic", "kind_of_order_is_decided_in_this_method": false}, "notes_on_the_results": {"notes": ["HSE06 puts the conduction bottom at X, so the electrons' masses may differ from these.", "HSE06 puts the valence top at X, so the holes' masses may differ from these.", "The gap of these bands, 0.43 eV, is well under HSE06's, 1.40, so their edges may be other states than the real ones, or have other shapes.", "The remaining notes are on the crystal's structure and ground state.", "The ground state leaves out spin–orbit coupling, which is strong on Ru, and can change or remove the moments, and with them the order and any gap."], "on_the_method": {"known_error": "We have no test on magnets or on bands as narrow as its electrons' and holes', whose masses depend strongly on the functional, and whose real carriers often hop as small polarons."}}, "run_times": {"this_property": ["r²SCAN+rVV10 single point with band energies, 5 runs (9 atoms, 5×5×5 k-mesh, spin-polarised): from 24 s (bands at 32 k-points) to 63 s (bands at 193 k-points) on 16 vCPUs (Intel Xeon), summing to 4.2 min.", "r²SCAN+rVV10 single point with band energies (9 atoms, 5×5×5 k-mesh, bands at 2 k-points, spin-polarised): 87 s on 4 vCPUs (Intel Xeon).", "BoltzTraP2, band interpolation and Boltzmann transport (9 atoms, 3 bands, 297 irreducible k-points): 5 s on 4 vCPUs (AMD EPYC).", "Together these used 74 vCPU-minutes."]}}